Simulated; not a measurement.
{"formula": "Cs3KPb4", "space_group": "Cmcm", "property": "orbital make-up of the electronic states", "method": {"name": "r²SCAN, with Löwdin's projections of the states", "program": "our DFT code", "known_error": "In our tests on 61 crystals, our DFT code and VASP agreed within 0.05 eV on a centre and 1 point on a share nine times in ten, but another choice of orbitals often changes a share by 10 to 60% of itself, and typically moves a centre by 0.1 eV, or by 0.3 for an early metal's d and 0.7 for a metal's p."}, "notes": ["Our DFT code projects the states on free atoms' orbitals, made orthogonal by Löwdin's method, and our own script averages over energy, so counts and shares are approximate.", "A shell's centre is the mean energy of the middle 80% of its filled states, over all its element's atoms, and its marks are the means around their 10% and 90% points. Its count includes its share of the bonds, so a formally empty shell has one too.", "Energies are from the valence-band top, and states are counted down to −17 eV. A shell may have gaps between its marks, so its centre is a mean and needn't be a level. Weight in a distant band can pull a mark far out, and the centre too.", "The shares of the highest filled and the lowest empty state are means over any states that are degenerate with them. Those within 0.3 eV can differ, since a flatter band nearby can outweigh that state.", "The empty d shell of Cs isn't projected on, so the other atoms' shares take in part of that weight.", "These states are calculated without spin–orbit coupling, which would split Cs 5p and Pb 6p."], "caution": "Some of these results are doubtful; see the notes after them.", "values": {"filled_shells": {"Cs 5p": {"electrons_per_atom": 6.0, "centre_eV": -10.46, "lower_mark_eV": -10.7, "upper_mark_eV": -10.2}, "K 3p": {"electrons_per_atom": 6.0, "centre_eV": -15.22, "lower_mark_eV": -15.3, "upper_mark_eV": -15.1}, "Pb 6s": {"electrons_per_atom": 1.7, "centre_eV": -7.84, "lower_mark_eV": -10.3, "upper_mark_eV": -6.0}, "Pb 6p": {"electrons_per_atom": 2.9, "centre_eV": -1.27, "lower_mark_eV": -5.5, "upper_mark_eV": -0.6}}, "shares_within_0.3_eV_of_the_valence_band_top_percent": {"Pb 6p": 86, "Pb 6s": 5, "the rest": 9}, "shares_within_0.3_eV_of_the_conduction_band_bottom_percent": {"Pb 6p": 40, "Pb 6s": 11, "the rest": 49}, "shares_of_the_highest_filled_state_percent": {"Pb 6p": 88, "Pb 6s": 5, "the rest": 7}, "shares_of_the_lowest_empty_state_percent": {"Pb 6p": 31, "Pb 6s": 12, "the rest": 56}}, "structure": {"cell": {"a": 7.393, "b": 18.333, "c": 11.598}, "sites": [["Cs", "4c", 0, 0.2415, 0.25], ["Cs", "8f", 0, 0.3882, 0.5538], ["K", "4a", 0, 0, 0], ["Pb", "8f", 0, 0.1808, 0.6176], ["Pb", "8g", 0.2233, 0.9361, 0.25]], "relaxed_in": "r²SCAN", "starting_structure": "a guess, made by putting other elements into another crystal's structure, and relaxing or resizing it with learned potentials"}, "ground_state": {"method": "r²SCAN", "program": "our DFT code", "energy_above_hull_meV_per_atom": 23, "magnetic_order": "none"}, "notes_on_the_results": {"notes": ["The highest energy at which Cs 5p holds most of the states is −10.22 eV, and the next band begins 0.05 eV above that. The highest energy at which K 3p holds most of the states is −15.07 eV, and the next band begins 4.15 eV above that.", "The rest of the states lies in shells that aren't named, such as most elements' outer s, or in no orbital, as between the atoms. At the conduction-band bottom it is so large that the named shells are a poor description. Most metals' empty p shells aren't projected on, so their neighbours' counts and shares take in part of that weight.", "The remaining notes are on the crystal's structure and ground state.", "Spin–orbit coupling narrows the gap in r²SCAN little, if at all. In our tests on such compounds of Pb, Bi or Po, that gap was typically 20 to 30% narrower than HSE06's, which may itself be too wide."]}, "run_times": {"this_property": ["Our DFT code, r²SCAN single point with density of states (16 atoms, 75 k-points, 320-point k-mesh for the density of states): 95 s on 16 vCPUs (Intel Xeon)."]}}